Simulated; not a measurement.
{"property": "migration barrier, by several methods", "host": "GaSb", "host_structure": "zinc-blende", "defect": "interstitial H", "charge": -1, "unpaired_electrons": 0, "definition": "The highest point of the lowest path that was found on which the guest can travel without end in at least one direction, counted from the defect's lowest form (a form is a relaxed local minimum), at a fixed charge and spin. As for diffusion in equilibrium, the path needn't pass through that form, though a guest that starts there has to get out of it first. The guest may take a host atom's site while that atom stays beside it (within 3.3 Å for the lowest form, unless the path has a lower one, and about 4.7 Å on the way, or 0.3 Å more in the larger cell). It leaves out the energy to form the defect, and any trapping at others. That path is r²SCAN's, for travel in all three dimensions, to within about 0.05 eV. A rough first look in r²SCAN tried the charges +1 and −1. This one was taken as the lowest of those over part of the gap. It needn't be the stable one at a given Fermi level.", "in_every_method": "The structures are r²SCAN's, in fixed supercells on the host's r²SCAN lattice, and the other methods' values are at those. A method shares the doubts of those that it builds on. There is no zero-point, thermal or spin–orbit term, and the two functionals have no added dispersion term. The values are for supercells with no spin polarisation, and a state with opposite moments on two parts of the defect can be lower. A charged cell has a uniform background, and no correction, which would nearly cancel in a barrier.", "check_against_measurements": "The measured barriers were of guests and vacancies, mostly in silicon, all under 2.1 eV, and none of a halogen. RPA+ and CCSD(T) came no nearer than r²SCAN. The search can miss a lower form or path, which no later method would mend, and a measured barrier can include trapping or be along a harder direction.", "methods": [{"method": "r²SCAN", "program": "dft", "how": "Plane-wave PAW DFT, on the host's r²SCAN lattice, with the supercell fixed and all atoms free. Forms were relaxed from many starts and joined by climbing-image elastic bands, in r²SCAN at 420 eV, in 64 sites with 2×2×2 k-points. The search then went on from its low forms and hops in 128 sites with one mean-value k-point. In all it took 112 relaxations and 81 bands in r²SCAN. r²SCAN's barrier is from single points on the deciding structures, at 520 eV with 2×2×2 k-points. Those runs were made earlier, and aren't among the times below.", "known_error": "It missed 20 measured barriers in covalent semiconductors by 0.11 eV on average (at worst 0.75 too low).", "barrier_eV": 0.91}, {"method": "HSE06", "program": "dft", "how": "r²SCAN's value, plus the change from r²SCAN to HSE06 in self-consistent single points, in 64 sites at 520 eV with 2×2×2 k-points.", "known_error": "It missed 20 measured barriers in covalent semiconductors by 0.14 eV on average (at worst 0.76 too low).", "barrier_eV": 0.95}, {"method": "RPA+ on r²SCAN's orbitals", "program": "dft", "how": "r²SCAN's value, plus the change from r²SCAN to exact exchange with random-phase correlation and a local short-range correction, evaluated once on r²SCAN's orbitals. That is for the whole cell of 64 sites at 500 eV, without the cores' correlation, at the one k-point (½, ½, 0).", "known_error": "It missed 19 measured barriers in covalent semiconductors by 0.11 eV on average (at worst 0.78 too low). Another k-point moved its change by up to 0.24 eV in a test with a small gap, and by 0.03 or less in four others.", "barrier_eV": 0.95, "each_run_with_its_scf": ["38.4 minutes on 32 vCPUs, with 29 GiB", "41.0 minutes on 32 vCPUs, with 29 GiB"]}, {"method": "RPA+ on HSE06's orbitals", "program": "dft", "how": "HSE06's value, plus the change from HSE06 to exact exchange with random-phase correlation and a local short-range correction, evaluated once on HSE06's orbitals. That is for the whole cell of 64 sites at 500 eV, without the cores' correlation, at the one k-point (½, ½, 0).", "known_error": "It missed 20 measured barriers in covalent semiconductors by 0.11 eV on average (at worst 0.77 too low). Other k-points moved its change by up to 0.05 eV in five hops in Si and Ge.", "barrier_eV": 0.97, "each_run_with_its_scf": ["48.9 minutes on 32 vCPUs, with 37 GiB", "59.0 minutes on 32 vCPUs, with 37 GiB"]}, {"method": "CCSD(T) embedded in RPA+", "program": "dft", "how": "The value in RPA+ on HSE06's orbitals, plus the change when coupled cluster with singles, doubles and perturbative triples replaces it for 66 electrons on and around 1 H, 1 Ga and 3 Sb, in the same cell and at the same k-point. It keeps about 8 to 11 virtual natural orbitals for each occupied one, with an MP2 correction for more. The rest of the crystal stays in RPA+.", "known_error": "It missed 20 measured barriers in covalent semiconductors by 0.11 eV on average (at worst 0.73 too low). A larger region or more virtual orbitals moved it by up to 0.03 eV in five simple closed-shell hops.", "barrier_eV": 0.95, "each_run_with_its_scf_and_rpa": ["162.1 minutes on 60 vCPUs, with 53 GiB", "122.3 minutes on 60 vCPUs, with 53 GiB"]}], "warnings_in_those_runs": {"correlation_precision": "With these settings, the correlated method runs partly below double precision."}, "structures": {"about": "r²SCAN's places in the smaller cell, in Å, of the atoms near the change, at the minimum and then at the saddle, where like atoms are paired by nearness. The saddle needn't lie beside the minimum, so the arrows needn't show a single hop, and an atom's periodic image may be nearer to the guest than the place that is shown. A star marks CCSD(T)'s region.", "unit_cell_ang": [[6.132, 0.0, 0.0], [0.0, 6.132, 0.0], [0.0, 0.0, 6.132]], "supercell_ang": [[0.0, 0.0, 12.265], [12.265, 0.0, 0.0], [0.0, 12.265, 0.0]], "atoms": ["H* 0.00 0.00 0.00 → 1.52 0.76 1.52", "Ga* 0.93 -0.93 0.93 → 1.52 -0.98 1.52", "Sb* 3.14 0.06 -0.06 → 3.26 -0.06 -0.22", "Sb* -0.06 0.06 3.14 → -0.22 -0.06 3.26", "Sb* -0.06 -3.15 -0.06 → 0.07 -2.89 0.07", "Ga 1.56 1.56 -1.57 → 1.60 1.51 -1.57", "Ga -1.57 1.56 1.56 → -1.57 1.51 1.60", "Ga -1.57 -1.57 -1.57 → -1.53 -1.53 -1.53", "Sb 2.88 -2.88 2.88 → 2.97 -2.89 2.97", "Sb 0.00 3.06 0.00 → 0.04 2.96 0.04", "Sb 3.05 3.08 3.05 → 3.00 2.96 3.00", "Sb -3.06 0.00 0.00 → -3.08 0.01 0.00", "Sb 0.00 0.00 -3.06 → 0.00 0.01 -3.08", "Ga 4.62 1.55 1.55 → 4.61 1.51 1.44", "Ga 1.55 1.55 4.62 → 1.44 1.51 4.61"]}, "run_times": ["r²SCAN single point, in the DFT code, 2 runs (65 atoms): 34 to 42 s each on 16 vCPUs (AMD EPYC).", "HSE06 single point, in the DFT code, 2 runs (65 atoms): 266 to 272 s each on 16 vCPUs (AMD EPYC).", "RPA+ single point on r²SCAN's orbitals, in the DFT code, 2 runs (65 atoms): 2,303 to 2,462 s each on 32 vCPUs (AMD EPYC).", "RPA+ single point on HSE06's orbitals, in the DFT code, 2 runs (65 atoms): 2,936 to 3,540 s each on 32 vCPUs (AMD EPYC).", "CCSD(T) within RPA+ single point on HSE06's orbitals, in the DFT code, with no result, 2 runs (65 atoms): 4,566 to 4,872 s each on 32 vCPUs (AMD EPYC).", "CCSD(T) within RPA+ single point on HSE06's orbitals, in the DFT code, 2 runs (65 atoms): 7,341 to 9,730 s each on 60 vCPUs (Intel Xeon)."]}